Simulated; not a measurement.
{"reaction": "MoO2(acac)2 + SiH2Cl2 → MoO2(acac)Cl + SiH2ClOC(CH3)(CHC(CH3)(O))", "what": "Exchange of ligands in the gas: acac on Mo changes places with Cl on the Si of SiH2Cl2.", "abbreviations": {"acac": "acetylacetonate, C5H7O2"}, "about": "One reaction of two uncharged molecules in the gas. The first is a precursor for atomic layer or chemical vapour deposition, a fragment of one or the product of its earlier exchanges, and the other a co-reactant, etchant, by-product or radical that it may meet. Such reactions run where doses overlap, and are only analogues of those on a surface. The reaction was listed by rule, so the same pair may react faster in another way, and its molecules may never have been made. Each is taken as a monomer, though some, such as BH3 and many of Al's, dimerise. Formulas show which atoms are joined, and no multiple bonds.", "method": {"program": "PySCF 2.15.1, in Gaussian basis sets with density fitting. Elements beyond Kr have scalar-relativistic core potentials, and lighter ones no relativity.", "search": "The learned potential OrbMol-v2 searched each molecule's shapes, conformers and spins. It sought the path from random guesses with the bonds half made, and by drawing the free molecules together, and followed each saddle down on both sides. Isomers of one complex are taken to interconvert freely.", "structures": "The lowest few forms of each molecule and the lowest path's saddles were relaxed in ωB97X-D3(BJ), in def2-TZVP with def2-SVP on C and H. So were that path's intermediates, and the reactants' complex and the deepest one where the potential binds them by over 34 kJ/mol, in one whole spin. That functional also gave the harmonic vibrations (by finite differences), the dipoles, the Mayer bond orders and the Hirshfeld charges, whose free atoms are spherical, spin-restricted Hartree–Fock ones.", "energies": "Single points on those structures in def2-TZVPD, with no counterpoise correction. ωB97M-V is the main method, and each molecule has the spin that is lowest in it. Open shells are unrestricted, and so is a singlet saddle, pair's complex or molecule with a partly filled d shell, where ωB97X-D3(BJ) finds that lower. Those states were tested for stability only in that functional, from which the others start. The d⁰ molecules of Cr, Ru and Os were tested too, unless a doubt says otherwise, but are taken as open shells only where all four functionals prefer that by 8 kJ/mol or more, since exact exchange favours it. Other singlet molecules are restricted and untested. r²SCAN has no exact exchange, and usually puts barriers too low. Spin–orbit coupling is left out, but for the levels of free O, OH and halogen atoms, which are from separate first-order PBE0 runs in our DFT code.", "thermal_terms": "Ideal gases at 1 bar, of rigid rotors with unscaled harmonic vibrations, each in one conformer. The entropy of modes under about 100 cm⁻¹ is damped by Grimme's formula. All the methods share these terms.", "rates": "Transition-state theory from the free reactants over each saddle, with Eckart's tunnelling. That is in series with their meeting, as hard spheres 5 Å across, and with the products' parting, by detailed balance with such a meeting (or for a single product, with its falling apart at kT/h). They're forward rates, in the limit of high pressure, with any complex in a steady state. An error of 10 kJ/mol changes one eightfold at 300 °C. The shared entropies' error can be tenfold too, and isn't in the spread."}, "known_errors": ["Against measurements on small molecules, ωB97M-V missed three of our five marks. Its reaction enthalpies are off by 7 kJ/mol on average (8%) in 27 cases with no transition metal, which passed, and by 20 (24%) in 14 with one, which missed. Its 16 rates of abstraction are off threefold on average, which passed. Its 12 other rates are off twentyfold, and their changes between like cases by 106%, which missed. The worst are its only two of transition metals: Ti(NMe2)4 with NH3 is ten million times too slow, for no known reason, and Fe(CO)4 with H2, which changes spin, 20,000 times too fast. Its 20 activation energies are off by 7 kJ/mol (42%), which missed. In that order CCSD(T), which lacks that Ti case, is off by 6%, 16%, elevenfold, eightfold and 21%. Four more cases have no calculated rate. Nearly all the rates are of silanes and germanes, and none is of Mo, W, Ru, Rh or Ir, nor of an exchange between centres, a silylation, an addition to an oxo or a transfer of O.", "In 47 random cases with a rate, most of them small, a separate search from other random starts gave one over ten times higher in 1 (2%), by 300,000 times, and over ten times lower in 2.", "DFT refines only the potential's lowest saddle for a stage, unless that fails. "], "molecules": {"MoO2(acac)2": {"spin": "singlet", "reacting_bonds": ["Mo–O 2.00 Å, order 0.58; summed over that group's 2 donor atoms, 0.95"], "charges_e": ["Mo +0.93"], "dipole_D": 7.13, "symmetry_number": 2}, "SiH2Cl2": {"spin": "singlet", "reacting_bonds": ["Si–Cl 2.04 Å, order 1.18"], "charges_e": ["Si +0.35"], "dipole_D": 1.23, "symmetry_number": 2}, "MoO2(acac)Cl": {"spin": "singlet", "reacting_bonds": ["Mo–Cl 2.30 Å, order 0.99"], "charges_e": ["Mo +0.92"], "dipole_D": 7.76, "symmetry_number": 1}, "SiH2ClOC(CH3)(CHC(CH3)(O))": {"spin": "singlet", "reacting_bonds": ["Si–O 1.72 Å, order 0.87; summed over that group's 2 donor atoms, 1.38"], "charges_e": ["Si +0.35"], "dipole_D": 7.0, "symmetry_number": 1}}, "reaction_enthalpy_at_298_K_kJ_mol": {"ωB97M-V": 29.6, "PW6B95-D3(BJ)": 23.8, "PBE0-D3(BJ)": 24.0, "r²SCAN-D4": 30.8, "range": "7.0 kJ/mol, 26% of their mean size", "signs": "agree"}, "of_which_zero_point_kJ_mol": 1.8, "reaction_entropy_at_298_K_J_mol_K": 28.7, "ωB97M-V_reaction_free_energy_at_1_bar_kJ_mol": {"100 °C": 18.9, "200 °C": 16.1, "300 °C": 13.2, "400 °C": 10.4}, "paths": [{"whole_spin": "singlet", "tries": 224, "path": "The lowest found. A lower one may exist.", "stages": [{"imaginary_mode_cm-1": "89i", "enthalpy_over_the_free_reactants_at_298_K_kJ_mol": {"ωB97M-V": 80.1, "PW6B95-D3(BJ)": 74.2, "PBE0-D3(BJ)": 77.3, "r²SCAN-D4": 81.0, "range": "6.8 kJ/mol, 9% of their mean size", "signs": "agree"}, "of_which_zero_point_kJ_mol": 4.9, "entropy_at_298_K_J_mol_K": -198.2, "parting": ["Mo–O 1.96 Å, order 0.59", "Si–Cl 2.22 Å, order 0.82"], "forming": ["Mo–Cl 2.82 Å, order 0.40", "Si–O 1.86 Å, order 0.63"], "charge_on_the_first_reactants_atoms_e": 0.24, "structure_Å": "Mo 0.00 0.00 0.00; C 2.59 -2.24 -2.89; H 2.83 -1.34 -3.47; H 2.44 -3.10 -3.56; H 3.44 -2.47 -2.23; C 1.40 -1.99 -2.01; O 1.25 -0.81 -1.58; C 0.54 -3.06 -1.67; H 0.72 -4.04 -2.11; C -0.55 -2.90 -0.83; C -1.49 -4.03 -0.53; H -1.46 -4.24 0.55; H -2.52 -3.72 -0.77; H -1.23 -4.94 -1.09; O -0.85 -1.79 -0.22; C 1.52 3.24 -1.01; H 0.58 2.98 -1.53; H 1.24 3.79 -0.10; H 2.14 3.88 -1.66; C 2.23 1.98 -0.61; O 1.56 1.18 0.16; C 3.51 1.69 -1.05; H 3.98 2.42 -1.71; C 4.18 0.46 -0.87; C 5.40 0.15 -1.69; H 5.25 -0.81 -2.21; H 6.24 0.01 -0.99; H 5.64 0.94 -2.42; O 3.82 -0.46 -0.07; O -0.94 0.91 -1.04; O -0.64 0.27 1.51; Cl 1.84 -1.65 1.36; Si 3.67 -0.47 1.79; H 3.54 -0.98 3.17; H 3.42 0.98 1.88; Cl 5.76 -0.85 1.79"}], "lowest_complexes_found": [{"what": "the products' complex", "enthalpy_over_the_free_reactants_at_298_K_kJ_mol": {"ωB97M-V": -35.2, "PW6B95-D3(BJ)": -42.1, "PBE0-D3(BJ)": -34.9, "r²SCAN-D4": -25.6, "range": "16.5 kJ/mol, 48% of their mean size", "signs": "agree"}, "entropy_at_298_K_J_mol_K": -184.3, "parting": ["Mo–O 4.28 Å, order 0.00", "Si–Cl 6.23 Å, order 0.00"], "forming": ["Mo–Cl 2.31 Å, order 0.97", "Si–O 1.72 Å, order 0.87; summed over that group's 2 donor atoms, 1.41"], "charge_on_the_first_reactants_atoms_e": 0.31}, {"what": "the reactants' complex", "enthalpy_over_the_free_reactants_at_298_K_kJ_mol": {"ωB97M-V": -28.4, "PW6B95-D3(BJ)": -29.0, "PBE0-D3(BJ)": -27.7, "r²SCAN-D4": -26.2, "range": "2.8 kJ/mol, 10% of their mean size", "signs": "agree"}, "entropy_at_298_K_J_mol_K": -162.6, "parting": ["Mo–O 1.99 Å, order 0.61; summed over that group's 2 donor atoms, 0.98", "Si–Cl 2.05 Å, order 1.11"], "forming": ["Mo–Cl 4.15 Å, order 0.00", "Si–O 3.58 Å, order 0.00"], "charge_on_the_first_reactants_atoms_e": 0.08}]}], "rates": {"°C": [100, 200, 300, 400], "log10_rate_constant_cm3_per_molecule_and_s": {"ωB97M-V": [-28.0, -25.5, -23.8, -22.6], "PW6B95-D3(BJ)": [-27.2, -24.8, -23.2, -22.1], "PBE0-D3(BJ)": [-27.6, -25.2, -23.5, -22.4], "r²SCAN-D4": [-28.1, -25.6, -23.9, -22.6], "range": [0.9, 0.8, 0.7, 0.5]}, "ωB97M-V_log10_chance_per_collision": [-18.4, -15.9, -14.3, -13.1], "ωB97M-V_limited_at_300_°C_by": "a saddle", "ωB97M-V_tunnelling_factor_at_the_highest_saddle": [1.0, 1.0, 1.0, 1.0]}, "doubts": ["Some of these results are doubtful; see the notes after them."], "notes_on_the_results": {"doubts": ["On the potential the singlet saddle's descent towards the reactants stops in a strained form, about 33 kJ/mol over them. The way between the two wasn't sought, so the barrier may be higher."]}, "run_times": ["search over shapes, conformers and spins, with the learned potential OrbMol-v2 (31 atoms): 189 s on 16 vCPUs (AMD EPYC).", "ωB97X-D3(BJ) relaxations and vibrations, and single points in four functionals, in PySCF (31 atoms): 3,719 s on 32 vCPUs (AMD EPYC).", "search over shapes, conformers and spins, with the learned potential OrbMol-v2, 3 runs (5 to 18 atoms): 13 to 80 s each on 4 vCPUs (AMD EPYC, Intel Xeon).", "ωB97X-D3(BJ) relaxations and vibrations, and single points in four functionals, in PySCF (5 atoms): 66 s on 4 vCPUs (AMD EPYC).", "ωB97X-D3(BJ) relaxations and vibrations, and single points in four functionals, in PySCF (18 atoms): 1,301 s on 16 vCPUs (AMD EPYC).", "ωB97X-D3(BJ) relaxations and vibrations, and single points in four functionals, in PySCF (18 atoms): 779 s on 8 vCPUs (AMD EPYC).", "search for a reaction's path, with the learned potential OrbMol-v2, 2 runs (36 atoms): 3,293 to 3,662 s each on 16 vCPUs (AMD EPYC).", "ωB97X-D3(BJ) saddle search and vibrations, and single points in four functionals, in PySCF (36 atoms): 9,845 s on 32 vCPUs (AMD EPYC).", "ωB97X-D3(BJ) relaxation of a complex, its vibrations, and single points in four functionals, in PySCF, 2 runs (36 atoms): 12,416 to 13,827 s each on 32 vCPUs (AMD EPYC)."]}